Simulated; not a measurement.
{"property": "segregation of a dopant, solute or vacancy to a planar fault", "host": "ZnS", "host_structure": "zinc-blende", "fault": "intrinsic stacking fault on (1 1 1)", "guest": "Ca on a site of Zn, neutral", "series": ["Guests on sites of Zn at the intrinsic stacking fault on (1 1 1) in zinc-blende ZnS"], "definition": "A segregation energy is that of the cell with the guest at a site, less that with it at the reference, 12.1 Å from the fault's middle. A negative one means that the fault binds the guest. The record is for this charge alone, which needn't be the stable one.", "method": "r²SCAN, with plane waves and PAW, in a fixed periodic cell of 192 sites, in which the faults lie 25 Å apart and the guest 13.2 Å from its images. The learned potential PET-MAD, which knows no charge, relaxed 24 starts, with the guest or its neighbours pushed off each site. r²SCAN relaxed every atom, from each ideal site, shaken and without symmetry. The plane waves faded out smoothly about a cutoff of 360 eV, with Gaussian smearing of 0.01 eV, and energies are taken to zero width. The k-mesh was 2×2×1, shifted off Γ. The DFT code's search for lower electronic states ran on each final structure, and included magnetic ones. HSE06 and PBEsol repeated the main sites as single points on r²SCAN's structures, at 300 and 300 eV. The structures were scaled by 0.994 for PBEsol, which brings the pure host to that functional's own volume. There is no spin–orbit coupling, and no vibration or temperature. Neighbours are listed out to 2.85 Å, or to 1.22 times the nearest one's distance if that is more.", "known_errors": "No segregation energy has been checked against a measurement. Wider or longer cells moved ten guests' energies by 0.003 eV (3%) on average, and at most by 0.019. A search with about three times the starts, and harder shakes, changed one of 32 cases drawn at random by over 0.01 eV: an interstitial H, by 0.08. None of those guests had a lone pair.", "segregation_energy_on_the_site_nearest_the_fault's_middle_eV": {"r2SCAN": -0.094, "HSE06": -0.082, "PBEsol": -0.09}, "agreement": "The methods agree on the sign. They span 0.012, or 14% of their mean size.", "sites": [{"height_ang": 0.39, "segregation_energy_eV": {"r2SCAN": -0.094, "HSE06": -0.082, "PBEsol": -0.09}, "r2SCAN": {"without_the_guest": {"stacking": "hexagonal", "neighbours_ang": "4 S at 2.337", "bader_charge_e": 0.98}, "neighbours_ang": "3 S at 2.622, 1 S at 2.647", "move_off_the_site_ang": 0.09, "bader_charge_e": 1.5, "gap_on_a_mesh_that_misses_the_band_edges_eV": 3.35}}, {"height_ang": -2.73, "segregation_energy_eV": {"r2SCAN": -0.024, "HSE06": -0.021, "PBEsol": -0.025}, "r2SCAN": {"without_the_guest": {"stacking": "hexagonal", "neighbours_ang": "4 S at 2.337", "bader_charge_e": 0.97}, "neighbours_ang": "4 S at 2.621", "move_off_the_site_ang": 0.01, "bader_charge_e": 1.5, "gap_on_a_mesh_that_misses_the_band_edges_eV": 3.36}}, {"height_ang": 3.51, "segregation_energy_eV": {"r2SCAN": -0.071}, "r2SCAN": {"without_the_guest": {"stacking": "cubic", "neighbours_ang": "4 S at 2.334", "bader_charge_e": 0.97}, "neighbours_ang": "3 S at 2.620, 1 S at 2.649", "move_off_the_site_ang": 0.1, "bader_charge_e": 1.5, "gap_on_a_mesh_that_misses_the_band_edges_eV": 3.34}}, {"height_ang": -5.85, "segregation_energy_eV": {"r2SCAN": 0.003}, "r2SCAN": {"without_the_guest": {"stacking": "cubic", "neighbours_ang": "4 S at 2.334", "bader_charge_e": 0.97}, "neighbours_ang": "4 S at 2.620", "move_off_the_site_ang": 0.0, "bader_charge_e": 1.5, "gap_on_a_mesh_that_misses_the_band_edges_eV": 3.36}}, {"height_ang": 9.73, "segregation_energy_eV": {"r2SCAN": 0.0}, "r2SCAN": {"without_the_guest": {"stacking": "cubic", "neighbours_ang": "4 S at 2.334", "bader_charge_e": 0.97}, "neighbours_ang": "4 S at 2.620", "move_off_the_site_ang": 0.02, "bader_charge_e": 1.5, "gap_on_a_mesh_that_misses_the_band_edges_eV": 3.34}}, {"height_ang": -12.07, "role": "the reference", "stands_at_eV": 0.0, "r2SCAN": {"without_the_guest": {"stacking": "cubic", "neighbours_ang": "4 S at 2.334", "bader_charge_e": 0.97}, "neighbours_ang": "4 S at 2.620", "move_off_the_site_ang": 0.02, "bader_charge_e": 1.5, "gap_on_a_mesh_that_misses_the_band_edges_eV": 3.34}}], "change_in_the_fault's_energy_for_each_percent_of_those_sites_mJ_per_m2": {"about": "It's an estimate for dilute guests spread at random, with no segregation. One part sums the energies on the 4 atomic planes of Zn nearest the fault, and is uncertain by about 0.3, from the reference alone. The other is from the fault's own stress, as each per cent changes the lattice by +0.159%, taken as alike along all axes.", "r2SCAN": -2.0, "its_parts": {"from_the_sites": -2.4, "from_the_lattice": 0.4}}, "relaxation_volume_at_the_reference_from_the_cell's_pressure_r2SCAN_ang3": 18.7, "clean_fault_r2SCAN": {"energy_mJ_per_m2": 12.4, "expansion_along_the_normal_ang": 0.019, "volume_for_each_site_ang3": 19.59}, "perfect_crystal_r2SCAN": {"space_group": "F-43m (216)", "unstrained_cell_to_which_the_indices_refer": {"a_ang": 5.39, "b_ang": 5.39, "c_ang": 5.39, "alpha": 90.0, "beta": 90.0, "gamma": 90.0}, "bulk_modulus_at_fixed_shape_and_sites_GPa": 79, "unstrained_gap_eV": 2.71}, "structures_r2SCAN": {"about": "The atoms are those nearest the guest, in Å from it, with z along the fault's normal.", "cell_ang": [[11.435, -6.602, 0.0], [0.0, 13.203, 0.0], [0.0, 0.0, 24.915]], "at_a_height_of_0.39_ang": ["Ca 0.000 0.000 0.000", "S -2.163 -1.249 -0.795", "S 0.000 2.498 -0.795", "S 2.163 -1.249 -0.795", "S 0.000 0.000 2.647", "S 0.000 0.000 -3.762", "Zn -1.961 -1.132 -3.097", "Zn 0.000 2.264 -3.097", "Zn 1.961 -1.132 -3.097", "Zn 1.940 3.379 0.092", "Zn 3.896 -0.010 0.092", "Zn -1.940 3.379 0.092", "Zn -1.957 -3.370 0.092", "Zn 1.957 -3.370 0.092", "Zn -3.897 -0.010 0.092", "Zn 0.000 2.231 3.262", "Zn 1.932 -1.116 3.262", "Zn -1.933 -1.116 3.262"], "at_the_reference": ["Ca 0.000 0.000 0.000", "S 2.132 1.231 -0.898", "S 0.000 -2.461 -0.898", "S -2.132 1.231 -0.898", "S 0.000 0.000 2.622", "Zn 1.951 3.360 -0.022", "Zn -1.935 -3.369 -0.022", "Zn -3.885 0.009 -0.022", "Zn 3.886 0.009 -0.022", "Zn 1.935 -3.369 -0.021", "Zn -1.950 3.360 -0.022", "Zn -1.945 -1.123 3.176", "Zn 1.945 -1.123 3.176", "Zn 0.000 2.246 3.176", "Zn 1.952 1.127 -3.203", "Zn 0.000 -2.254 -3.203", "Zn -1.952 1.127 -3.203"]}, "run_times": ["r²SCAN relaxation of the perfect crystal, in the DFT code (2 atoms): 7 s on 8 vCPUs (AMD EPYC).", "r²SCAN relaxation of a fault, with single points of it and of the perfect crystal, in the DFT code (16 atoms): 29 s on 16 vCPUs (AMD EPYC).", "a search of a guest's sites and forms on the learned potential PET-MAD (192 atoms): 93 s on 16 vCPUs (Intel Xeon).", "r²SCAN runs of the wide cell without a guest, in the DFT code, 2 runs (192 atoms): 25 to 81 s each on 16 vCPUs (AMD EPYC, AMD EPYC 9755).", "r²SCAN relaxation and single point of a guest at one site, in the DFT code, 6 runs (192 atoms): 383 to 441 s each on 16 vCPUs (AMD EPYC 9755).", "HSE06 single points on r²SCAN's structures, in the DFT code (192 atoms): 46 s on one H100.", "PBEsol search for the perfect crystal's volume, in the DFT code (2 atoms): 4 s on 8 vCPUs (AMD EPYC).", "PBEsol single points on r²SCAN's structures, in the DFT code, 3 runs (192 atoms): 175 to 185 s each on 16 vCPUs (AMD EPYC 9755)."]}